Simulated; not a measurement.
{"series": "Ordered monolayers: R = octyl; bare Cu(100); 3.94 molecules per nm²", "what_changes": "the head", "about": "These values are gathered from the members' own records, and the series may have further members that aren't given here. A pair of members is compared in the methods that have both. The methods disagree on it if two put it in opposite orders, each by more than any stated margin, and it's otherwise too close to tell if one is within that margin. Signs are counted likewise. A percentage is null where the mean size is within the margin. Agreement between methods doesn't show that they're right.", "quantities": [{"quantity": "the energy of the equation, per molecule, in eV", "methods_and_checks": ["Plane-wave PAW DFT in VASP 6.6.1, at 0 K with no vibrations. rev-vdW-DF2 relaxed the structures, and r²SCAN+rVV10, optB88-vdW and BEEF-vdW are single points on those. These calculations missed our marks against measured monolayers, as their changes of work function are off by 69 to 87%, mostly too negative, and their energies are unchecked. A second, harder search of 55 random layers found a packing over 0.1 eV lower for 3 of them, by up to 0.3 eV (16%). It moved their changes of work function, which depend strongly on the packing, by about 0.14 eV (12%) on average, and by up to 1.6 eV."], "members": [{"member": "R–COOH → RCOO* + ½ H₂", "rev-vdW-DF2": -1.52, "r²SCAN+rVV10": -1.84, "optB88-vdW": -1.9, "BEEF-vdW": -1.03}, {"member": "R–C≡CH → RCC* + ½ H₂", "rev-vdW-DF2": -1.68, "r²SCAN+rVV10": -2.05, "optB88-vdW": -1.83, "BEEF-vdW": -0.99}, {"member": "R–NH₂ → RNH₂*", "rev-vdW-DF2": -1.31, "r²SCAN+rVV10": -1.47, "optB88-vdW": -1.6, "BEEF-vdW": -0.83}, {"member": "R–OH → RO* + ½ H₂", "rev-vdW-DF2": -1.0, "r²SCAN+rVV10": -1.21, "optB88-vdW": -1.3, "BEEF-vdW": -0.67}, {"member": "R–PO(OH)₂ → RPO₃* + H₂", "rev-vdW-DF2": -1.86, "r²SCAN+rVV10": -2.29, "optB88-vdW": -2.27, "BEEF-vdW": -1.39}, {"member": "R–PO(OH)₂ → RPO₃H* + ½ H₂", "rev-vdW-DF2": -2.18, "r²SCAN+rVV10": -2.5, "optB88-vdW": -2.58, "BEEF-vdW": -1.63}, {"member": "R–SH → RS* + ½ H₂", "rev-vdW-DF2": -2.06, "r²SCAN+rVV10": -2.35, "optB88-vdW": -2.27, "BEEF-vdW": -1.53}], "agreement": {"margin": 0.1, "all methods": {"on_each_member's_sign": {"agree": 7, "disagree": 0}, "on_each_pair's_order": {"agree": 18, "disagree": 0, "too_close_to_tell": 3}}, "r²SCAN+rVV10 against rev-vdW-DF2": {"on_each_member's_sign": {"agree": 7, "disagree": 0}, "on_each_pair's_order": {"agree": 20, "disagree": 0, "too_close_to_tell": 1}, "mean_difference": -0.3, "mean_absolute_difference_as_percent_of_the_mean_size": 18.1, "mean_absolute_difference_in_changes_between_members_as_percent_of_their_mean_size": 21.6}, "optB88-vdW against rev-vdW-DF2": {"on_each_member's_sign": {"agree": 7, "disagree": 0}, "on_each_pair's_order": {"agree": 19, "disagree": 0, "too_close_to_tell": 2}, "mean_difference": -0.306, "mean_absolute_difference_as_percent_of_the_mean_size": 18.4, "mean_absolute_difference_in_changes_between_members_as_percent_of_their_mean_size": 23.2}, "BEEF-vdW against rev-vdW-DF2": {"on_each_member's_sign": {"agree": 7, "disagree": 0}, "on_each_pair's_order": {"agree": 19, "disagree": 0, "too_close_to_tell": 2}, "mean_difference": 0.506, "mean_absolute_difference_as_percent_of_the_mean_size": 30.5, "mean_absolute_difference_in_changes_between_members_as_percent_of_their_mean_size": 24.0}}}, {"quantity": "the change of work function, in eV", "methods_and_checks": ["Plane-wave PAW DFT in VASP 6.6.1, at 0 K with no vibrations. rev-vdW-DF2 relaxed the structures, and r²SCAN+rVV10, optB88-vdW and BEEF-vdW are single points on those. These calculations missed our marks against measured monolayers, as their changes of work function are off by 69 to 87%, mostly too negative, and their energies are unchecked. A second, harder search of 55 random layers found a packing over 0.1 eV lower for 3 of them, by up to 0.3 eV (16%). It moved their changes of work function, which depend strongly on the packing, by about 0.14 eV (12%) on average, and by up to 1.6 eV."], "members": [{"member": "R–COOH → RCOO* + ½ H₂", "rev-vdW-DF2": -0.88, "r²SCAN+rVV10": -0.92, "optB88-vdW": -0.78, "BEEF-vdW": -0.72}, {"member": "R–C≡CH → RCC* + ½ H₂", "rev-vdW-DF2": -1.55, "r²SCAN+rVV10": -1.59, "optB88-vdW": -1.52, "BEEF-vdW": -1.44}, {"member": "R–NH₂ → RNH₂*", "rev-vdW-DF2": -2.38, "r²SCAN+rVV10": -2.44, "optB88-vdW": -2.26, "BEEF-vdW": -2.33}, {"member": "R–OH → RO* + ½ H₂", "rev-vdW-DF2": -1.52, "r²SCAN+rVV10": -1.54, "optB88-vdW": -1.47, "BEEF-vdW": -1.38}, {"member": "R–PO(OH)₂ → RPO₃* + H₂", "rev-vdW-DF2": -0.1, "r²SCAN+rVV10": -0.03, "optB88-vdW": 0.0, "BEEF-vdW": 0.15}, {"member": "R–PO(OH)₂ → RPO₃H* + ½ H₂", "rev-vdW-DF2": -1.43, "r²SCAN+rVV10": -1.46, "optB88-vdW": -1.39, "BEEF-vdW": -1.26}, {"member": "R–SH → RS* + ½ H₂", "rev-vdW-DF2": -1.53, "r²SCAN+rVV10": -1.58, "optB88-vdW": -1.5, "BEEF-vdW": -1.38}], "agreement": {"margin": 0.3, "all methods": {"on_each_member's_sign": {"agree": 6, "disagree": 0, "too_close_to_tell": 1}, "on_each_pair's_order": {"agree": 15, "disagree": 0, "too_close_to_tell": 6}}, "r²SCAN+rVV10 against rev-vdW-DF2": {"on_each_member's_sign": {"agree": 6, "disagree": 0, "too_close_to_tell": 1}, "on_each_pair's_order": {"agree": 15, "disagree": 0, "too_close_to_tell": 6}, "mean_difference": -0.0243, "mean_absolute_difference_as_percent_of_the_mean_size": 3.3, "mean_absolute_difference_in_changes_between_members_as_percent_of_their_mean_size": 5.6}, "optB88-vdW against rev-vdW-DF2": {"on_each_member's_sign": {"agree": 6, "disagree": 0, "too_close_to_tell": 1}, "on_each_pair's_order": {"agree": 15, "disagree": 0, "too_close_to_tell": 6}, "mean_difference": 0.0671, "mean_absolute_difference_as_percent_of_the_mean_size": 5.0, "mean_absolute_difference_in_changes_between_members_as_percent_of_their_mean_size": 5.7}, "BEEF-vdW against rev-vdW-DF2": {"on_each_member's_sign": {"agree": 6, "disagree": 0, "too_close_to_tell": 1}, "on_each_pair's_order": {"agree": 15, "disagree": 0, "too_close_to_tell": 6}, "mean_difference": 0.147, "mean_absolute_difference_as_percent_of_the_mean_size": 11.0, "mean_absolute_difference_in_changes_between_members_as_percent_of_their_mean_size": 8.9}}}]}